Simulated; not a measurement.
{"property": "how strain changes a point defect's energies", "host": "wurtzite ZnO", "formula": "ZnO", "defect": "Li on a site of Zn paired with an interstitial Li", "symbol": "Li_Zn–Li_i", "method": "Plane-wave PAW DFT, in a supercell of 140 sites with one k-point away from Γ, Gaussian smearing of 0.01 eV and no symmetry, at 0 K and without vibrations, dispersion or spin–orbit coupling. Each charge starts from its own lowest site, structure and spin, which a search of many sites, rebonded shapes and random moves had found in r²SCAN and HSE06, without strain and with an older build. HSE06 relaxed the atoms to 0.005 eV/Å without strain, and to 0.01 at each strain of the series. DD-r²SCAN and r²SCAN each moved the atoms again, without strain. Each method has its own lattice and elastic constants, and its cutoff's middle is 510 eV in HSE06, 570 eV in DD-r²SCAN and 570 eV in r²SCAN. DD-r²SCAN is a dielectric-dependent global hybrid on r²SCAN, whose 23.1% of exact exchange is the inverse of r²SCAN's optical permittivity. Each relaxed cell was searched for lower electronic states. A strained one starts from the unstrained structure and magnetic order, so another form may come lower under strain. Dipoles come from the stress less the perfect supercell's, averaged over the defect's own symmetry.", "known_error": "Against measurements, and as a share of their mean size, HSE06 missed the volumes of 12 dopants in Si, Ge, GaAs and diamond by 20% on average, the pressure shifts of 16 levels in Si, Ge, GaAs and InP by 19%, and the traceless dipoles of 6 defects in Si and diamond by 26%, with every clear sign right. Most of those levels' shifts are largely the band's own. No other host was checked, and so no oxide or nitride.", "definitions": "Strain and stress are positive in tension. The conventional cell's a lies along x and its b in the plane of x and y, and tensors are listed as xx, yy, zz, yz, xz and xy. The elastic dipole is minus the formation energy's slope in the strain, with the atoms' chemical potentials fixed. The relaxation volume is that energy's slope in the pressure, where 1 Å³ is 6.24 meV/GPa. It's the crystal's change of volume at a fixed number of sites. An atom's listed neighbours are only its nearest, and may leave out bonds that are over about a tenth longer. Under biaxial strain the crystal is a film on the named plane with a free face, and under uniaxial stress a bar along the named direction with free sides, both by linear elasticity. Slopes are for the printed orientation under each equivalent plane or direction. The series takes at each sign the one that lowers the energy most, as if the defect could turn. The values hold only for the printed form and its copies under the host's symmetry. Any form on an unlike site or along an unlike bond (basal instead of along c, or the reverse) wasn't strained, though it can lie close in energy and have slopes of the other sign.", "notes": [], "host_crystal": {"space_group": "P6_3mc", "a_b_c_Å": {"HSE06": [3.249, 3.249, 5.221], "DD-r²SCAN": [3.226, 3.226, 5.176], "r²SCAN": [3.236, 3.236, 5.211]}, "volume_per_atom_Å3": {"HSE06": 11.94, "DD-r²SCAN": 11.66, "r²SCAN": 11.81}, "bulk_modulus_GPa": {"HSE06": 145, "DD-r²SCAN": 158, "r²SCAN": 150}, "elastic_constants_in_HSE06_GPa": {"C11": 213, "C12": 121, "C13": 105, "C33": 219, "C44": 43, "C66": 46}, "band_gap_eV": {"HSE06": 2.52, "DD-r²SCAN": 3.41, "r²SCAN": 1.26}, "gap_under_pressure_meV_per_GPa": {"HSE06": 16.1, "DD-r²SCAN": 15.4, "r²SCAN": 10.3}}, "states": [{"charge": 0, "net_spin_μB": 0, "structure_in_HSE06": {"point_group_within_0.1_Å": "m", "in_words": "One Li lies between the sites, with 1 O at 1.79 Å, 2 O at 1.95 to 1.96 Å and 1 Li at 2.05 Å. One Li lies between the sites, with 1 O at 1.82 Å, 3 O at 1.97 to 2.03 Å, 1 Li at 2.05 Å and 3 Zn at 2.44 to 2.54 Å. A site of Zn, which in the perfect crystal has 4 neighbours at a mean 1.98 Å, is empty, with 2 O at 1.89 Å and 2 O at 2.13 to 2.18 Å from its middle.", "nearest_atoms_Å": ["Li 0.00 -0.68 0.78", "Li 0.00 0.44 -0.94", "O 0.00 0.18 2.35", "O 0.00 2.23 -0.59", "O 1.52 -0.70 -0.45", "O -1.52 -0.70 -0.45", "O 0.00 0.28 -2.97", "Zn 0.00 2.28 -2.55", "Zn 1.67 -0.74 -2.45", "Zn -1.67 -0.74 -2.45"]}, "Bader_charges_and_volumes_in_HSE06": "Li +0.88 e and 3.0 Å³; Li +0.88 e and 2.8 Å³; the perfect host's O -1.31 e and 13.4 Å³; the perfect host's Zn +1.31 e and 10.4 Å³", "elastic_dipole_eV": {"HSE06": [1.0, 2.7, 2.2, -0.6, 0.0, 0.0], "DD-r²SCAN": [1.3, 2.8, 2.1, -0.4, 0.0, 0.0], "r²SCAN": [1.4, 2.9, 1.9, -0.2, 0.0, 0.0]}, "relaxation_volume_Å3": {"HSE06": 2.2, "DD-r²SCAN": 2.1, "r²SCAN": 2.2}, "slopes_of_the_formation_energy": {"meV_per_%_of_biaxial_strain": {"(0 0 1)": {"HSE06": -16, "DD-r²SCAN": -20, "r²SCAN": -23}}, "meV_per_%_of_strain_under_uniaxial_stress": {"[1 0 0]": {"HSE06": 8, "DD-r²SCAN": 6, "r²SCAN": 5}, "[1 1 0], [0 1 0]": {"HSE06": -11, "DD-r²SCAN": -11, "r²SCAN": -11}}}}], "agreement_of_the_methods": "Each of the defect's volumes and slopes has 3 methods. Of the 3 that aren't close to zero, they agree on every sign, and their range is a median 6% of the largest size.", "series_in_HSE06": {"hydrostatic_pressure": {"volume_change_%": [-1.5, 0.0, 1.5], "pressure_GPa": [2.25, 0.0, -2.1], "band_gap_eV": [2.559, 2.524, 2.489], "charge_0": {"change_in_formation_energy_meV": [28, 0, -32], "mean_distance_from_Li_to_its_3_nearest_O_Å": [1.888, 1.899, 1.912], "mean_distance_from_Li_to_its_4_nearest_O_Å": [1.935, 1.946, 1.96]}}, "biaxial_strain_on_(0 0 1)": {"strain_%": [-2.0, -1.0, 0.0, 1.0, 2.0], "stress_GPa": [-4.88, -2.39, 0.0, 2.27, 4.43], "volume_change_per_unit_strain": 1.04, "band_gap_eV": [2.508, 2.519, 2.524, 2.523, 2.516], "charge_0": {"change_in_formation_energy_meV": [26, 14, 0, -18, -39], "mean_distance_from_Li_to_its_3_nearest_O_Å": [1.888, 1.893, 1.899, 1.906, 1.914], "mean_distance_from_Li_to_its_4_nearest_O_Å": [1.908, 1.928, 1.946, 1.964, 1.982]}}, "uniaxial_stress_along_[1 0 0]_unless_another_is_named": {"strain_%": [-1.0, 0.0, 1.0], "stress_GPa": [-1.33, 0.0, 1.3], "volume_change_per_unit_strain": 0.29, "band_gap_eV": [2.506, 2.524, 2.507], "charge_0": {"direction": ["[1 0 0]", null, "[1 1 0]"], "change_in_formation_energy_meV": [-8, 0, -11], "mean_distance_from_Li_to_its_3_nearest_O_Å": [1.895, 1.899, 1.898], "mean_distance_from_Li_to_its_4_nearest_O_Å": [1.944, 1.946, 1.952]}}}, "run_times": ["HSE06 relaxation and search for lower states of the perfect supercell, in the DFT code (140 atoms): 24 s on one H200.", "HSE06 relaxation and search for lower states, in the DFT code (141 atoms): 27 s on one H100.", "HSE06 relaxations and searches for lower states under strain of the perfect supercell, in the DFT code (140 atoms): 40 s on one H100.", "HSE06 relaxations and searches for lower states under strain of the perfect supercell, in the DFT code, 3 runs (140 atoms): 40 to 72 s each on one H200.", "HSE06 relaxations and searches for lower states under strain, in the DFT code (141 atoms): 156 s on one H100.", "DD-r²SCAN relaxation and search for lower states of the perfect supercell, in the DFT code (140 atoms): 31 s on one H200.", "DD-r²SCAN relaxation and search for lower states, in the DFT code (141 atoms): 37 s on one H100.", "r²SCAN relaxation and search for lower states of the perfect supercell, in the DFT code (140 atoms): 112 s on 8 vCPUs (AMD EPYC).", "r²SCAN relaxation and search for lower states, in the DFT code (141 atoms): 178 s on 8 vCPUs (AMD EPYC 9755)."]}